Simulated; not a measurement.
{"series": "Core-level shifts of Cl in bulk 2H-WSe₂", "what_changes": "its site, its partner and the charge", "about": "These values are gathered from the members' own records, and the series may have further members that aren't given here. A pair of members is compared in the methods that have both. The methods disagree on it if two put it in opposite orders, each by more than any stated margin, and it's otherwise too close to tell if one is within that margin. Signs are counted likewise. A percentage is null where the mean size is within the margin. Agreement between methods doesn't show that they're right.", "quantities": [{"quantity": "its Cl 2p shift, against the line of Cl_Se(+1) in the same crystal, in eV", "methods_and_checks": ["Each is a ΔSCF shift in VASP, with a whole core hole, on r²SCAN's structure in a cell of 120 sites, and is positive for a higher binding energy. A small v is a vacancy. This method missed its lab check: r²SCAN's shifts of hosts' atoms were a mean 56% off those measured for the same bonds at surfaces, at interfaces and in films, mostly too large at charged defects and too small at neutral ones, and its shifts of guests were 89% off. That of Si–H in silicon had the wrong sign, and no metal's line was checked."], "members": [{"member": "Cl_Se–Cl_Se(0)", "note": "The Cl has 3 W at 2.52 to 2.53 Å and 6 Se at 3.24 to 3.25 Å.", "r²SCAN": -1.27, "HSE06": -1.32, "PBEsol": -1.21}, {"member": "Cl_Se–H_i(0)", "note": "The Cl has 2 W at 2.54 Å and 2 Se at 2.93 Å.", "r²SCAN": -2.06, "HSE06": -2.11, "PBEsol": -1.95}, {"member": "Cl_Se–Mo_W(+1)", "note": "The Cl has 1 Mo at 2.47 Å and 2 W at 2.47 Å.", "r²SCAN": -0.12, "HSE06": -0.12, "PBEsol": -0.11}, {"member": "Cl_Se–N_Se(0)", "note": "The Cl has 3 W at 2.54 to 2.55 Å, 1 N at 2.76 Å and 6 Se at 3.27 to 3.28 Å.", "r²SCAN": -1.07, "HSE06": -1.11, "PBEsol": -1.05}, {"member": "Cl_Se–O_Se(+1)", "note": "The Cl has 3 W at 2.49 Å and 1 O at 2.72 Å.", "r²SCAN": -0.16, "HSE06": -0.16, "PBEsol": -0.16}, {"member": "Cl_Se–P_Se(0)", "note": "The Cl has 3 W at 2.47 Å.", "r²SCAN": -0.47, "HSE06": -0.48, "PBEsol": -0.46}, {"member": "Cl_Se–Re_W(0)", "note": "The Cl has 2 W at 2.50 Å, 2 Se at 3.05 Å and 1 Re at 3.15 Å.", "r²SCAN": -2.03, "HSE06": -2.09, "PBEsol": -1.95}, {"member": "Cl_Se–Ta_W(0)", "note": "The Cl has 2 W at 2.47 Å and 1 Ta at 2.50 Å.", "r²SCAN": -0.51, "HSE06": -0.53, "PBEsol": -0.5}, {"member": "Cl_Se–v_Se(+1)", "note": "The Cl has 3 W at 2.43 Å.", "r²SCAN": 0.0, "HSE06": 0.01, "PBEsol": 0.02}, {"member": "Cl_Se–v_Se(-1)", "note": "The Cl has 3 W at 2.43 to 2.45 Å.", "r²SCAN": -1.01, "HSE06": -1.05, "PBEsol": -0.95}], "agreement": {"margin": 0.1, "all methods": {"on_each_member's_sign": {"agree": 9, "disagree": 0, "too_close_to_tell": 1}, "on_each_pair's_order": {"agree": 41, "disagree": 0, "too_close_to_tell": 4}}, "HSE06 against r²SCAN": {"on_each_member's_sign": {"agree": 9, "disagree": 0, "too_close_to_tell": 1}, "on_each_pair's_order": {"agree": 41, "disagree": 0, "too_close_to_tell": 4}, "mean_difference": -0.026, "mean_absolute_difference_as_percent_of_the_mean_size": 3.2, "mean_absolute_difference_in_changes_between_members_as_percent_of_their_mean_size": 3.4}, "PBEsol against r²SCAN": {"on_each_member's_sign": {"agree": 9, "disagree": 0, "too_close_to_tell": 1}, "on_each_pair's_order": {"agree": 41, "disagree": 0, "too_close_to_tell": 4}, "mean_difference": 0.038, "mean_absolute_difference_as_percent_of_the_mean_size": 4.4, "mean_absolute_difference_in_changes_between_members_as_percent_of_their_mean_size": 4.7}}}]}